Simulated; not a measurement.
{"property": "migration barrier, by several methods", "host": "GaSb", "host_structure": "zinc-blende", "defect": "interstitial He", "charge": 0, "unpaired_electrons": 0, "definition": "The highest point of the lowest path that was found on which the guest can travel without end in at least one direction, counted from the defect's lowest form (a form is a relaxed local minimum), at a fixed charge and spin. As for diffusion in equilibrium, the path needn't pass through that form, though a guest that starts there has to get out of it first. The guest may take a host atom's site while that atom stays beside it (within 3.3 Å for the lowest form, unless the path has a lower one, and about 4.7 Å on the way, or 0.3 Å more in the larger cell). It leaves out the energy to form the defect, and any trapping at others. That path is r²SCAN's, for travel in all three dimensions. Only this charge was tried. It needn't be the stable one at a given Fermi level.", "in_every_method": "The structures are r²SCAN's, in fixed supercells on the host's r²SCAN lattice, and the other methods' values are at those. A method shares the doubts of those that it builds on. There is no zero-point, thermal or spin–orbit term, and the two functionals have no added dispersion term. The values are for supercells with no spin polarisation, and a state with opposite moments on two parts of the defect can be lower.", "check_against_measurements": "The measured barriers were of guests and vacancies, mostly in silicon, all under 2.1 eV, and none of a halogen. RPA+ and CCSD(T) came no nearer than r²SCAN. The search can miss a lower form or path, which no later method would mend, and a measured barrier can include trapping or be along a harder direction.", "methods": [{"method": "r²SCAN", "program": "dft", "how": "Plane-wave PAW DFT, on the host's r²SCAN lattice, with the supercell fixed and all atoms free. Forms were relaxed from many starts and joined by climbing-image elastic bands, in r²SCAN at 420 eV, in 64 sites with 2×2×2 k-points. The search then went on from its low forms and hops in 128 sites with one mean-value k-point. In all it took 44 relaxations and 10 bands in r²SCAN. r²SCAN's barrier is from single points on the deciding structures, at 520 eV with 2×2×2 k-points. Those runs were made earlier, and aren't among the times below.", "known_error": "It missed 20 measured barriers in covalent semiconductors by 0.11 eV on average (at worst 0.75 too low).", "barrier_eV": 0.58}, {"method": "HSE06", "program": "dft", "how": "r²SCAN's value, plus the change from r²SCAN to HSE06 in self-consistent single points, in 64 sites at 520 eV with 2×2×2 k-points.", "known_error": "It missed 20 measured barriers in covalent semiconductors by 0.14 eV on average (at worst 0.76 too low).", "barrier_eV": 0.55}, {"method": "RPA+ on r²SCAN's orbitals", "program": "dft", "how": "r²SCAN's value, plus the change from r²SCAN to exact exchange with random-phase correlation and a local short-range correction, evaluated once on r²SCAN's orbitals. That is for the whole cell of 64 sites at 500 eV, without the cores' correlation, at the one k-point (½, ½, 0).", "known_error": "It missed 19 measured barriers in covalent semiconductors by 0.11 eV on average (at worst 0.78 too low). Another k-point moved its change by up to 0.24 eV in a test with a small gap, and by 0.03 or less in four others.", "barrier_eV": 0.58, "each_run_with_its_scf": ["40.2 minutes on 32 vCPUs, with 29 GiB", "39.9 minutes on 32 vCPUs, with 29 GiB"]}, {"method": "RPA+ on HSE06's orbitals", "program": "dft", "how": "HSE06's value, plus the change from HSE06 to exact exchange with random-phase correlation and a local short-range correction, evaluated once on HSE06's orbitals. That is for the whole cell of 64 sites at 500 eV, without the cores' correlation, at the one k-point (½, ½, 0).", "known_error": "It missed 20 measured barriers in covalent semiconductors by 0.11 eV on average (at worst 0.77 too low). Other k-points moved its change by up to 0.05 eV in five hops in Si and Ge.", "barrier_eV": 0.58, "each_run_with_its_scf": ["54.6 minutes on 32 vCPUs, with 37 GiB", "51.0 minutes on 32 vCPUs, with 37 GiB"]}, {"method": "CCSD(T) embedded in RPA+", "program": "dft", "how": "The value in RPA+ on HSE06's orbitals, plus the change when coupled cluster with singles, doubles and perturbative triples replaces it for 96 electrons on and around 1 He, 4 Ga and 3 Sb, in the same cell and at the same k-point. It keeps about 8 to 11 virtual natural orbitals for each occupied one, with an MP2 correction for more. The rest of the crystal stays in RPA+.", "known_error": "It missed 20 measured barriers in covalent semiconductors by 0.11 eV on average (at worst 0.73 too low). A larger region or more virtual orbitals moved it by up to 0.03 eV in five simple closed-shell hops.", "doubts": ["Some of these results are doubtful; see the notes after them."], "barrier_eV": 0.58, "each_run_with_its_scf_and_rpa": ["200.5 minutes on 60 vCPUs, with 75 GiB", "225.7 minutes on 60 vCPUs, with 75 GiB"], "notes_on_the_results": {"doubts": ["The region's orbitals weren't clearly set apart from the rest in both structures, so the two regions may not be alike."]}}], "warnings_in_those_runs": {"correlation_precision": "With these settings, the correlated method runs partly below double precision."}, "structures": {"about": "r²SCAN's places in the smaller cell, in Å, of the atoms near the change, at the minimum and then at the saddle, where like atoms are paired by nearness. The saddle needn't lie beside the minimum, so the arrows needn't show a single hop, and an atom's periodic image may be nearer to the guest than the place that is shown. A star marks CCSD(T)'s region.", "unit_cell_ang": [[6.132, 0.0, 0.0], [0.0, 6.132, 0.0], [0.0, 0.0, 6.132]], "supercell_ang": [[0.0, 0.0, 12.265], [12.265, 0.0, 0.0], [0.0, 12.265, 0.0]], "atoms": ["He* 0.00 0.00 0.00 → 0.82 0.83 0.82", "Ga* 1.56 1.56 -1.56 → 1.57 1.57 -1.56", "Ga* -1.56 1.56 1.55 → -1.56 1.57 1.57", "Ga* 1.55 -1.55 1.56 → 1.57 -1.56 1.57", "Sb* 3.07 0.00 0.00 → 3.13 -0.05 -0.05", "Sb* 0.00 3.08 0.00 → -0.05 3.13 -0.05", "Sb* 0.00 0.00 3.07 → -0.05 -0.05 3.13", "Ga* -1.56 -1.56 -1.55 → -1.52 -1.52 -1.52", "Sb 0.00 0.00 -3.08 → 0.01 0.02 -3.06", "Sb 0.00 -3.08 0.00 → 0.01 -3.06 0.01", "Sb -3.08 0.00 0.00 → -3.06 0.02 0.01"]}, "run_times": ["r²SCAN single point, in the DFT code, 2 runs (65 atoms): 38 to 50 s each on 16 vCPUs (AMD EPYC).", "HSE06 single point, in the DFT code, 2 runs (65 atoms): 348 to 464 s each on 16 vCPUs (AMD EPYC).", "RPA+ single point on r²SCAN's orbitals, in the DFT code, 2 runs (65 atoms): 2,394 to 2,417 s each on 32 vCPUs (AMD EPYC).", "RPA+ single point on HSE06's orbitals, in the DFT code, 2 runs (65 atoms): 3,061 to 3,275 s each on 32 vCPUs (AMD EPYC).", "CCSD(T) within RPA+ single point on HSE06's orbitals, in the DFT code, 2 runs (65 atoms): 12,033 to 13,546 s each on 60 vCPUs (Intel Xeon)."]}